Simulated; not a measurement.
{"title": "C dissolved in Ti₅Si₃, between its sites and at its vacancies", "series": ["C in silicides, at vacancies", "C in silicides, between the sites", "Light impurities in Ti₅Si₃, at Si vacancies", "Light impurities in Ti₅Si₃, at Ti vacancies", "Light impurities in Ti₅Si₃, between the sites"], "method": "Plane-wave PAW DFT in VASP 6.6.1, in a neutral periodic cell of the ideal crystal, of fixed size, with no spin–orbit coupling. The supercells have no spin, though PBEsol tested the guest's main structures for a moment. The learned potentials PET-OMat-S 1.0 and PET-MAD-S 1.6 proposed structures and shaped the optimiser's steps, and give none of the values. r²SCAN relaxed them with quicker settings: a coarse 2×2×2 k-mesh, a smearing of 0.2 eV, a cutoff of 400 eV, and softer PAW datasets, some with fewer semicore shells. Those also gave the guest's force constants, by central differences with the host held still. Its final energies are single points at 500 eV, with the recommended or harder datasets, on a 5×5×4 mesh in the coarse mesh's density (Harris's energy), extrapolated from a smearing of 0.1 eV to none. For those each structure was given any symmetry that it had within 0.1 Å, and stretched to those datasets' lattice, which was relaxed at 800 eV. r²SCAN+rVV10, PBEsol and RPBE gave single points at those structures on the coarse mesh, stretched to each one's own lattice (for r²SCAN+rVV10 only to first order, by the pressure), and take r²SCAN's correction for the mesh and its force constants. Each relaxed its own gases and elements.", "search": "Each potential relaxed the guest from starts all over the crystal and within 2.8 Å of each vacancy, and shook the lowest forms. Forms with a neighbour of another element in the vacancy, and the guest at that neighbour's site, were also sought. r²SCAN screened the unlike low ones by single points, and relaxed the likeliest. A lower form can be missed, and the guest meets no other defect or guest. Twenty random cases were searched again, harder and from another seed but with the same potentials. They gave no lower interstitial, and one trap that was 0.04 eV lower. ", "definitions": "A solution energy is that of putting one guest atom in the crystal, in the lowest form found, and is positive where that costs energy. It's static unless it has the zero-point energies, of the guest and the gas alone. At a vacancy the guest may take the empty site or lie beside it, and the removed atom joins its own pure element (diamond-cubic Si; hexagonal close-packed Ti), so those energies are lower in a crystal that is poor in that element, and the sites are not for one equilibrium. A binding energy is that gained when an interstitial guest meets a vacancy that is already there. A solubility is the guests per host atom in equilibrium with 1 bar of each named gas, for an ideal gas and guests that don't meet. Above about −2 it only says how far the guest's activity must fall for the solution to be dilute, and any compound that the guest forms with the host would cap it. Values at a temperature count the guest's own harmonic vibrations and its equivalent places, but not the host's vibrations, expansion, melting or changes of phase, which can be worth a decade or two. A relaxation volume is the defect's swelling of the crystal at a fixed shape: the rise in the cell's pressure times its volume, over the bulk modulus for an even scaling of the perfect crystal. A free crystal's can differ much where the crystal is anisotropic or its atoms shift under pressure, and a small one even in sign. The strain energy is roughly what the even swelling would release, and hasn't been taken off.", "known_errors": "We found no sound measurement for this sort of guest and host, so these values are unchecked. In tests, a still finer mesh moved solution and binding energies by up to 0.07 eV (6%) in eight cases, harder datasets at 600 eV by up to 0.04 eV (1%) in six, and a self-consistent density moved five solution energies by up to 0.03 eV (1%). Seventeen metals' vacancies were within 3% of a second program's. The fine mesh's own correction can be 0.6 eV (20 to 60%), so the other methods, which borrow it, aren't wholly independent. The cell's size wasn't tested. Relaxation volumes come from the coarse mesh, and were up to 12% off for five interstitials, and probably about 20% for copper's vacancy, though one doubtful test gave 50%.", "host": {"name": "Ti₅Si₃", "structure": "Mn₅Si₃ type", "space_group": "P6_3/mcm (193)", "r²SCAN lattice constants, Å": [7.452, 7.452, 5.116], "r²SCAN bulk modulus, under a uniform stretch with no relaxation, GPa": 154, "supercell": "144 sites, about 13 Å or more from their images", "formation energy, eV per atom": {"r²SCAN": -0.81, "r²SCAN+rVV10": -0.82, "PBEsol": -0.83, "RPBE": -0.75}, "r²SCAN mean Bader charges, e": {"Ti": 1.12, "Si": -1.87}}, "forms": {"as an interstitial": {"solution energy, eV": {"from diamond": {"static": {"r²SCAN": -2.02, "r²SCAN+rVV10": -2.06, "PBEsol": -2.0, "RPBE": -1.81}}, "from CH₄, leaving H₂": {"static": {"r²SCAN": -0.67, "r²SCAN+rVV10": -0.84, "PBEsol": -0.71, "RPBE": -0.36}, "with zero-point energies": {"r²SCAN": -1.24, "r²SCAN+rVV10": -1.41, "PBEsol": -1.26, "RPBE": -0.91}}}, "agreement": "r²SCAN, r²SCAN+rVV10, PBEsol and RPBE put the static solution energy from diamond from -2.06 to -1.81 eV, a spread of 12% of r²SCAN's value.", "log₁₀ of the solubility in this form": {"under CH₄ and H₂": {"100 °C": {"r²SCAN": 18.9, "r²SCAN+rVV10": 21.2, "PBEsol": 19.3, "RPBE": 14.5}, "400 °C": {"r²SCAN": 12.5, "r²SCAN+rVV10": 13.7, "PBEsol": 12.6, "RPBE": 10.0}, "800 °C": {"r²SCAN": 9.7, "r²SCAN+rVV10": 10.5, "PBEsol": 9.8, "RPBE": 8.2}}}, "r²SCAN's lowest form": {"form": "The guest lies 2.26 Å from the nearest site, which is one of Ti.", "guest's nearest atoms' distances, Å": {"Ti": [2.18, 2.18, 2.18, 2.18, 2.18, 2.18]}, "guest's Bader charge, e": -1.95, "guest's Bader volume, Å³": 13.3, "quanta of the guest's vibrations, meV": [63, 65, 65], "relaxation volume, Å³": 0.4, "strain energy of the fixed cell, eV": 0.0, "atoms around the guest (x y z from it, Å)": "Ti 0.89 1.55 -1.24; Ti -1.79 0.00 -1.24; Ti 0.89 -1.55 -1.24; Ti -0.89 1.55 1.24; Ti 1.79 0.00 1.24; Ti -0.89 -1.55 1.24; Si -1.48 2.57 -1.31; Si 2.97 0.00 -1.31; Si -1.48 -2.57 -1.31; Si 1.48 2.57 1.31; Si -2.97 0.00 1.31; Si 1.48 -2.57 1.31"}}, "at the Si vacancy": {"lone vacancy's formation energy, eV": {"r²SCAN": 4.09, "r²SCAN+rVV10": 4.19, "PBEsol": 4.18, "RPBE": 3.74}, "solution energy, with the making of the vacancy, eV": {"from diamond": {"static": {"r²SCAN": 1.79, "r²SCAN+rVV10": 1.86, "PBEsol": 1.94, "RPBE": 1.7}}, "from CH₄, leaving H₂": {"static": {"r²SCAN": 3.13, "r²SCAN+rVV10": 3.08, "PBEsol": 3.23, "RPBE": 3.14}, "with zero-point energies": {"r²SCAN": 2.56, "r²SCAN+rVV10": 2.51, "PBEsol": 2.68, "RPBE": 2.59}}}, "binding energy, eV": {"static": {"r²SCAN": 0.28, "r²SCAN+rVV10": 0.27, "PBEsol": 0.23, "RPBE": 0.24}, "with zero-point energies": {"r²SCAN": 0.28, "r²SCAN+rVV10": 0.28, "PBEsol": 0.23, "RPBE": 0.24}}, "agreement": "r²SCAN, r²SCAN+rVV10, PBEsol and RPBE put the static binding energy from 0.23 to 0.28 eV, a spread of 18% of r²SCAN's value.", "log₁₀ of the vacancies per host atom that would trap half of the guests": {"100 °C": {"r²SCAN": -5.0, "r²SCAN+rVV10": -4.9, "PBEsol": -4.4, "RPBE": -4.4}, "400 °C": {"r²SCAN": -3.3, "r²SCAN+rVV10": -3.3, "PBEsol": -3.0, "RPBE": -3.0}, "800 °C": {"r²SCAN": -2.5, "r²SCAN+rVV10": -2.5, "PBEsol": -2.3, "RPBE": -2.3}}, "in r²SCAN": {"form": "The guest lies 2.21 Å from the nearest site, which is one of Ti. Site with no atom of its own within 0.7 Å: Si (3.1 Å from the guest).", "guest's nearest atoms' distances, Å": {"Ti": [2.13, 2.13, 2.16, 2.22, 2.22, 2.22]}, "guest's Bader charge, e": -2.02, "guest's Bader volume, Å³": 14.2, "quanta of the guest's vibrations, meV": [60, 64, 67], "relaxation volume, Å³": -4.2, "strain energy of the fixed cell, eV": 0.0, "atoms around the guest (x y z from it, Å)": "Ti 0.94 1.47 -1.22; Ti -1.75 -0.08 -1.22; Ti -0.85 1.48 1.33; Ti 1.83 -0.06 1.25; Ti -0.86 -1.61 1.25; Ti 0.92 -1.60 -1.23; Si 1.51 2.50 1.30; Si -2.92 -0.06 1.30; Si 3.00 -0.06 -1.29; Si -1.45 -2.63 -1.29; Si 1.52 -2.63 1.30"}}, "at the Ti vacancy": {"site": "Ti has 2 kinds of site, and its lowest vacancy found is on the Wyckoff site 4d alone, and on the site 6g with the guest, so the binding energy includes that move.", "lone vacancy's formation energy, eV": {"r²SCAN": 2.88, "r²SCAN+rVV10": 2.95, "PBEsol": 2.99, "RPBE": 2.66}, "solution energy, with the making of the vacancy, eV": {"from diamond": {"static": {"r²SCAN": 2.35, "r²SCAN+rVV10": 2.44, "PBEsol": 2.52, "RPBE": 2.24}}, "from CH₄, leaving H₂": {"static": {"r²SCAN": 3.7, "r²SCAN+rVV10": 3.66, "PBEsol": 3.81, "RPBE": 3.69}, "with zero-point energies": {"r²SCAN": 3.12, "r²SCAN+rVV10": 3.08, "PBEsol": 3.25, "RPBE": 3.13}}}, "binding energy, eV": {"static": {"r²SCAN": -1.48, "r²SCAN+rVV10": -1.55, "PBEsol": -1.53, "RPBE": -1.39}, "with zero-point energies": {"r²SCAN": -1.48, "r²SCAN+rVV10": -1.54, "PBEsol": -1.53, "RPBE": -1.38}}, "agreement": "r²SCAN, r²SCAN+rVV10, PBEsol and RPBE put the static binding energy from -1.55 to -1.39 eV, a spread of 11% of r²SCAN's value.", "note": "The guest is hardly bound, or repelled, at the places tried near that vacancy, and one further off may bind it more.", "in r²SCAN": {"form": "The guest lies 2.14 Å from the nearest site, which is one of Ti. Site with no atom of its own within 0.7 Å: Ti (2.4 Å from the guest).", "guest's nearest atoms' distances, Å": {"Ti": [2.11, 2.11, 2.14, 2.14, 2.14]}, "guest's Bader charge, e": -1.76, "guest's Bader volume, Å³": 14.6, "quanta of the guest's vibrations, meV": [51, 65, 65], "relaxation volume, Å³": 0.6, "strain energy of the fixed cell, eV": 0.0, "atoms around the guest (x y z from it, Å)": "Ti -0.81 -1.59 -1.14; Ti 1.78 -0.09 -1.14; Ti -1.70 -0.07 1.30; Ti 0.91 1.44 1.30; Ti -0.88 1.53 -1.22; Si -2.92 -0.08 -1.23; Si 1.53 2.49 -1.23; Si -1.45 2.51 1.38; Si -1.36 -2.63 1.37; Si 2.95 -0.14 1.37; Si 1.53 -2.65 -1.35"}}}, "run_times": ["a perfect crystal, relaxed in r²SCAN in VASP, 5 runs (2 to 16 atoms): 68 to 978 s each on 32 vCPUs (AMD EPYC, Intel Xeon).", "a perfect crystal, relaxed in PBEsol in VASP, 4 runs (2 to 16 atoms): 35 to 605 s each on 32 vCPUs (AMD EPYC).", "a perfect crystal, relaxed in RPBE in VASP, 4 runs (2 to 16 atoms): 33 to 702 s each on 32 vCPUs (AMD EPYC, Intel Xeon).", "a perfect crystal, relaxed in r²SCAN+rVV10 in VASP, 4 runs (2 to 16 atoms): 68 to 1,237 s each on 32 vCPUs (AMD EPYC).", "a reference gas, relaxed in r²SCAN in VASP, with its vibrations, 2 runs (2 to 5 atoms): 197 to 443 s each on 16 vCPUs (AMD EPYC).", "a reference gas, relaxed in PBEsol in VASP, with its vibrations, 2 runs (2 to 5 atoms): 195 to 223 s each on 16 vCPUs (AMD EPYC).", "a reference gas, relaxed in RPBE in VASP, with its vibrations, 2 runs (2 to 5 atoms): 90 to 269 s each on 16 vCPUs (AMD EPYC, Intel Xeon).", "a reference gas, relaxed in r²SCAN+rVV10 in VASP, with its vibrations, 2 runs (2 to 5 atoms): 550 to 2,214 s each on 16 vCPUs (AMD EPYC).", "single points in r²SCAN and r²SCAN+rVV10 in VASP, with Bader charges by critic2, and r²SCAN's levels on the fine mesh, 9 runs (143 to 145 atoms): 5,088 to 14,353 s each on 32 vCPUs (AMD EPYC, Intel Xeon).", "a PBEsol single point in VASP, on the coarse mesh, 9 runs (143 to 145 atoms): 1,107 to 3,591 s each on 16 vCPUs (AMD EPYC, Intel Xeon).", "a RPBE single point in VASP, on the coarse mesh, 9 runs (143 to 145 atoms): 1,519 to 2,696 s each on 16 vCPUs (AMD EPYC, Intel Xeon).", "a search for forms and paths with the learned potential PET-OMat-S 1.0, which only proposes structures (145 atoms): 782 s on 8 vCPUs (Intel Xeon).", "a search for forms and paths with the learned potential PET-MAD-S 1.6, which only proposes structures (145 atoms): 1,366 s on 8 vCPUs (Intel Xeon).", "the choice of the next runs, with any further paths from the learned potential PET-OMat-S 1.0, 5 runs: 2 to 3 s each on 4 vCPUs (AMD EPYC, Intel Xeon).", "a r²SCAN single point in VASP, to screen a proposed structure, 31 runs (143 to 145 atoms): 985 to 2,630 s each on 16 vCPUs (AMD EPYC, Intel Xeon).", "a r²SCAN relaxation in VASP, with the guest's force constants, 3 runs (144 to 145 atoms): 2,915 to 4,520 s each on 32 vCPUs (AMD EPYC, Intel Xeon).", "a r²SCAN search for a saddle in VASP, with the guest's force constants and a descent to its ends, 4 runs (145 atoms): 2,394 to 18,044 s each on 32 vCPUs (AMD EPYC, Intel Xeon).", "PBEsol single points in VASP, with and without spin, 4 runs (144 to 145 atoms): 2,834 to 5,432 s each on 16 vCPUs (AMD EPYC, Intel Xeon).", "a search for single sites' forms with the learned potential PET-MAD-S 1.6, which only proposes structures, 2 runs (143 atoms): 590 to 651 s each on 4 vCPUs (AMD EPYC).", "a search for single sites' forms with the learned potential PET-OMat-S 1.0, which only proposes structures, 2 runs (143 atoms): 392 to 451 s each on 4 vCPUs (AMD EPYC).", "a r²SCAN relaxation in VASP, 2 runs (143 atoms): 2,136 to 2,304 s each on 32 vCPUs (AMD EPYC).", "a search for the guest's forms at a vacancy with the learned potential PET-OMat-S 1.0, which only proposes structures, 4 runs (144 atoms): 203 to 385 s each on 8 vCPUs (AMD EPYC).", "a search for the guest's forms at a vacancy with the learned potential PET-MAD-S 1.6, which only proposes structures, 2 runs (144 atoms): 311 to 436 s each on 8 vCPUs (AMD EPYC)."]}